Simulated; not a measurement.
{"material": "Fm-3m KI(100) on Pm-3m RbGeI₃(110)", "family": "junctions of semiconductors and insulators", "design": {"substrate": "RbGeI3", "film": "KI", "fit": 1}, "method": "One abrupt interface between two stoichiometric slabs in vacuum, at 0 K, with the film strained to the substrate. Indices are on the axes of each space group's standard setting. Each crystal was relaxed beforehand in r²SCAN+rVV10 in VASP. The learned potential PET-MAD ranked its faces and endings, and with D3 chose the arrangement, and but for magnetic metals and some other magnets set the film's thinning and inner displacements and each slab's far face, which DFT holds as they are. r²SCAN+rVV10 in our DFT code (PAW, 480 eV, dipole correction) relaxed up to 6 Å on each side of the interface, and the same atoms of each slab alone, for up to three pairs of endings. The values are those of the pair with the highest work of separation less the cost of its two cuts, which is the potential's less what the bare slabs gain in DFT. Band edges are those of the unstrained bulk crystals in HSE06, plus any spin–orbit shift from r²SCAN in VASP, lined up by the atoms' potentials in each slab's middle, and followed to the interface along any field there.", "check_against_measurements": {"summary": "The valence offsets were compared with published measurements on 103 pairs, whatever face was measured, and the conduction offsets on 40, many of them derived from measured gaps. They were 0.91 and 0.93 eV off (root mean square). Half of the valence offsets were within 0.38 eV, but 19 missed by over 1 eV, and the worst by 3.9 eV. Sorted afterwards, those with a face that is said to be made neutral by a partly filled plane, or with a warning of a field, did no better than predicting no change, and those with a gap of over 6 eV were about 1.2 eV off. The work and the dipole are unchecked. About a fifth of the library was added after this comparison: most of its magnets, ordered alloys and semimetals, every crystal of over 24 atoms, and those with Pr, Nd or a noble gas.", "properties": {"valence offset": {"bar": "missed, with a mean error in a change of 0.92 eV, against a bar of 0.35 and 1.76 for predicting no change", "least_change_taken_as_resolved": "0.95 eV"}, "conduction offset": {"bar": "missed, with a mean error in a change of 0.70 eV, against a bar of 0.35 and 1.42 for predicting no change", "least_change_taken_as_resolved": "0.95 eV"}}}, "known_limit": "Our DFT code often warns that a k-mesh, which is shifted off Γ, lacks the crystal's symmetry. For 107 bulk crystals with that warning, the HSE06 gaps were within 0.1 eV of VASP's. Its effect on the slabs is untested.", "warnings": ["Nothing tests how far the two crystals would react in time, or whether this interface could be grown. Other faces, endings or oxygen contents can give very different values."], "caution": "Some of these results are doubtful; see the notes after them.", "substrate": {"formula": "RbGeI3", "space_group": "Pm-3m", "lattice_lengths_A": [5.826, 5.826, 5.826], "face": "(110)", "cells_in_the_ending": 1, "outer_planes_before_relaxing": "I, RbGeI at 2.1 Å (the cut goes through a plane of I₂, and leaves it partly filled, with I)", "on_the_relaxed_bare_face": "each element's outermost atom lies at a depth of 0.0 Å for I, 1.4 Å for Ge and 2.1 Å for Rb", "hse06_gap_eV": 0.36, "r2scan_rvv10_gap_without_spin_orbit_coupling_eV": 0.33, "spin_orbit_coupling_included": true, "bare_ionisation_energy_eV": 4.8, "bare_electron_affinity_eV": 4.44}, "film": {"formula": "KI", "space_group": "Fm-3m", "lattice_lengths_A": [7.013, 7.013, 7.013], "face": "(100)", "cells_in_the_ending": 1, "outer_planes_before_relaxing": "KI, KI at 3.5 Å", "on_the_relaxed_bare_face": "each element's outermost atom lies at a depth of 0.0 Å for I and 0.1 Å for K", "note": "The lattice lengths are the unstrained crystal's, and the bare levels the strained film's.", "hse06_gap_eV": 4.71, "r2scan_rvv10_gap_without_spin_orbit_coupling_eV": 4.57, "spin_orbit_coupling_included": true, "bare_ionisation_energy_eV": 5.91, "bare_electron_affinity_eV": 1.2}, "fit": "6 cells of KI(100) on 3 of RbGeI₃(110), with [011] along [1-11], in 144.0 Å² and 162 atoms; the film is strained by +1.8% and −4.1% in the plane and +0.4% along its normal", "values": {"valence_offset_eV": -1.47, "conduction_offset_eV": 2.88, "work_of_separation_J_per_m2": 0.15, "shortest_distance_across_A": 3.34, "interface_dipole_eV": -0.36, "alignment": "straddling (type I), with the lower conduction edge in RbGeI₃ and the higher valence edge in RbGeI₃"}, "standard_errors": {}, "definitions": {"valence_offset_eV": "The film's valence edge less the substrate's.", "conduction_offset_eV": "The film's conduction edge less the substrate's.", "work_of_separation_J_per_m2": "The energy to part the interface into two relaxed slabs, with the film still strained.", "shortest_distance_across_A": "The shortest distance between an atom of the substrate and one of the film.", "interface_dipole_eV": "How far joining raises the film's levels against the substrate's, from where a common vacuum level puts them."}, "search": ["the learned potential PET-MAD, with D3's dispersion, relaxed 32 placings, and has a work of separation of 0.17 J/m² for this one", "RbGeI₃ ends, before relaxing and in one cell of its face, in I, RbGeI at 2.1 Å (the cut goes through a plane of I₂, and leaves it partly filled, with I)", "KI ends, before relaxing and in one cell of its face, in KI, KI at 3.5 Å"], "other_endings": [], "bonding": "shortest distance across 3.34 Å (K–I, the film's atom first); contacts within 1.17 times their covalent radii and 0.7 Å of both atoms' shortest: K–I 3.5 per nm² at 3.34–3.81 Å", "structure": {"cell_A": [[5.826, 8.239, 0.0], [-11.652, 8.239, 0.0], [0.0, 0.0, 57.6]], "symbols": "I Rb Ge I I I Rb Ge I I I Rb Ge I I I Rb Ge I I I Rb Ge I I I Rb Ge I I I Rb Ge I I I Rb Ge I I I Rb Ge I I I Rb Ge I I I Rb Ge I I I Rb Ge I I I Rb Ge I I I Rb Ge I I I Rb Ge I I I Rb Ge I I I Rb Ge I I I Rb Ge I I K I K I K I K I K I K I K I K I K I K I K I K I K I K I K I K I K I K I K I K I K I K I K I K I K I K I K I K I K I K I K I K I K I K I K I K I", "substrate_atoms": 90, "positions_from_the_learned_potential_A": [[-2.89, 11.13, 6.61], [-5.82, 12.3, 8.69], [-2.86, 8.81, 8.02], [-5.86, 8.32, 8.06], [-2.92, 14.2, 10.17], [-2.91, 9.95, 10.55], [-5.83, 8.24, 12.4], [-2.91, 12.36, 12.4], [-5.83, 12.36, 12.4], [-2.91, 10.3, 14.46], [-2.91, 14.42, 14.46], [-5.83, 12.36, 16.52], [-2.91, 8.24, 16.52], [-5.83, 8.24, 16.52], [-2.91, 14.42, 18.58], [-2.91, 10.3, 18.58], [-5.83, 8.24, 20.63], [-2.91, 12.36, 20.63], [-5.83, 12.36, 20.63], [-2.91, 10.3, 22.69], [-2.91, 14.42, 22.69], [-5.83, 12.36, 24.75], [-2.91, 8.24, 24.75], [-5.83, 8.24, 24.75], [-2.96, 14.07, 26.62], [-2.87, 10.19, 26.94], [-5.81, 8.81, 28.49], [-2.9, 13.17, 29.22], [-5.68, 12.67, 29.49], [-8.66, 7.46, 30.27], [-8.72, 11.13, 6.61], [0.01, 4.06, 8.69], [-8.69, 8.81, 8.02], [-0.03, 0.08, 8.06], [2.91, 5.96, 10.17], [-8.73, 9.95, 10.55], [0.0, 0.0, 12.4], [-8.74, 12.36, 12.4], [0.0, 4.12, 12.4], [-8.74, 10.3, 14.46], [2.91, 6.18, 14.46], [-0.0, 4.12, 16.52], [-8.74, 8.24, 16.52], [0.0, 0.0, 16.52], [2.91, 6.18, 18.58], [-8.74, 10.3, 18.58], [0.0, 0.0, 20.63], [2.91, 4.12, 20.63], [-0.0, 4.12, 20.63], [-8.74, 10.3, 22.69], [2.91, 6.18, 22.69], [-0.0, 4.12, 24.75], [-8.74, 8.24, 24.75], [0.0, 0.0, 24.75], [2.86, 5.84, 26.72], [-8.76, 10.21, 26.9], [-0.01, 0.28, 28.49], [2.84, 4.85, 29.34], [0.1, 4.22, 29.53], [2.83, 7.39, 30.34], [-2.89, 2.89, 6.61], [0.01, 12.3, 8.69], [2.96, 8.81, 8.02], [-0.03, 8.32, 8.06], [-2.92, 5.96, 10.17], [2.92, 9.95, 10.55], [-0.0, 8.24, 12.4], [-2.91, 4.12, 12.4], [0.0, 12.36, 12.4], [2.91, 10.3, 14.46], [-2.91, 6.18, 14.46], [0.0, 12.36, 16.52], [2.91, 8.24, 16.52], [-0.0, 8.24, 16.52], [-2.91, 6.18, 18.58], [2.91, 10.3, 18.58], [-0.0, 8.24, 20.63], [-2.91, 4.12, 20.63], [0.0, 12.36, 20.63], [2.91, 10.3, 22.69], [-2.91, 6.18, 22.69], [0.0, 12.36, 24.75], [2.91, 8.24, 24.75], [-0.0, 8.24, 24.75], [-2.83, 5.79, 26.61], [2.91, 10.14, 26.96], [-0.1, 8.26, 28.4], [-3.04, 4.67, 29.13], [-5.76, 4.12, 29.17], [-3.13, 7.15, 30.3], [-7.48, 5.44, 50.93], [-5.05, 13.0, 50.99], [-5.04, 13.0, 47.48], [-7.47, 5.45, 47.45], [-7.48, 5.44, 43.96], [-5.05, 12.99, 43.96], [-5.05, 12.99, 40.44], [-7.48, 5.44, 40.44], [-7.49, 5.41, 36.96], [-5.07, 12.99, 36.89], [-5.04, 13.06, 33.18], [-7.44, 5.32, 33.57], [-3.59, 2.7, 50.93], [-1.17, 10.25, 50.99], [-1.16, 10.25, 47.48], [-3.59, 2.7, 47.45], [-3.59, 2.69, 43.96], [-1.16, 10.25, 43.96], [-1.16, 10.25, 40.44], [-3.59, 2.69, 40.44], [-3.57, 2.7, 36.83], [-1.14, 10.23, 36.96], [-1.14, 10.19, 33.42], [-3.56, 2.68, 33.28], [-11.36, 8.19, 50.93], [2.72, 7.51, 50.99], [2.72, 7.5, 47.48], [-11.36, 8.19, 47.45], [-11.36, 8.19, 43.96], [2.72, 7.5, 43.96], [2.72, 7.5, 40.44], [-11.36, 8.19, 40.44], [-11.34, 8.19, 36.91], [2.74, 7.49, 37.06], [2.75, 7.46, 33.68], [-11.38, 8.24, 33.46], [-4.56, 9.56, 50.93], [-7.96, 8.88, 50.99], [-7.96, 8.88, 47.48], [-4.56, 9.57, 47.45], [-4.56, 9.56, 43.96], [-7.96, 8.87, 43.96], [-7.96, 8.87, 40.44], [-4.56, 9.56, 40.44], [-4.54, 9.57, 36.85], [-7.94, 8.87, 36.97], [-7.95, 8.78, 33.49], [-4.58, 9.61, 33.35], [-0.68, 6.82, 50.93], [-4.08, 6.13, 50.99], [-4.07, 6.13, 47.48], [-0.68, 6.82, 47.45], [-0.68, 6.81, 43.96], [-4.08, 6.13, 43.96], [-4.08, 6.13, 40.44], [-0.68, 6.81, 40.44], [-0.67, 6.79, 36.96], [-4.09, 6.13, 36.98], [-4.06, 6.12, 33.49], [-0.61, 6.81, 33.56], [-8.45, 12.31, 50.93], [-0.2, 3.39, 50.99], [-0.19, 3.39, 47.48], [-8.44, 12.31, 47.45], [-8.45, 12.31, 43.96], [-0.19, 3.38, 43.96], [-0.19, 3.38, 40.44], [-8.45, 12.31, 40.44], [-8.45, 12.29, 36.82], [-0.18, 3.37, 36.9], [-0.18, 3.42, 33.21], [-8.43, 12.23, 33.24]], "relaxed_positions_A": [[-2.89, 11.13, 6.61], [-5.82, 12.3, 8.69], [-2.86, 8.81, 8.02], [-5.86, 8.32, 8.06], [-2.92, 14.2, 10.17], [-2.91, 9.95, 10.55], [-5.83, 8.24, 12.4], [-2.91, 12.36, 12.4], [-5.83, 12.36, 12.4], [-2.91, 10.3, 14.46], [-2.91, 14.42, 14.46], [-5.83, 12.36, 16.52], [-2.91, 8.24, 16.52], [-5.83, 8.24, 16.52], [-2.91, 14.42, 18.58], [-2.91, 10.3, 18.58], [-5.83, 8.24, 20.63], [-2.91, 12.36, 20.63], [-5.83, 12.36, 20.63], [-2.91, 10.3, 22.69], [-2.91, 14.42, 22.69], [-5.83, 12.36, 24.75], [-2.91, 8.24, 24.75], [-5.83, 8.24, 24.75], [-2.94, 14.09, 26.63], [-2.87, 10.19, 26.9], [-5.79, 8.86, 28.52], [-2.88, 13.24, 29.25], [-5.64, 12.73, 29.5], [-8.65, 7.52, 30.24], [-8.72, 11.13, 6.61], [0.01, 4.06, 8.69], [-8.69, 8.81, 8.02], [-0.03, 0.08, 8.06], [2.91, 5.96, 10.17], [-8.73, 9.95, 10.55], [0.0, 0.0, 12.4], [-8.74, 12.36, 12.4], [0.0, 4.12, 12.4], [-8.74, 10.3, 14.46], [2.91, 6.18, 14.46], [0.0, 4.12, 16.52], [-8.74, 8.24, 16.52], [0.0, 0.0, 16.52], [2.91, 6.18, 18.58], [-8.74, 10.3, 18.58], [0.0, 0.0, 20.63], [2.91, 4.12, 20.63], [0.0, 4.12, 20.63], [-8.74, 10.3, 22.69], [2.91, 6.18, 22.69], [0.0, 4.12, 24.75], [-8.74, 8.24, 24.75], [0.0, 0.0, 24.75], [2.89, 5.87, 26.75], [-8.76, 10.21, 26.86], [-0.03, 0.25, 28.5], [2.85, 4.92, 29.47], [0.13, 4.25, 29.54], [2.79, 7.47, 30.35], [-2.89, 2.89, 6.61], [0.01, 12.3, 8.69], [2.96, 8.81, 8.02], [-0.03, 8.32, 8.06], [-2.92, 5.96, 10.17], [2.92, 9.95, 10.55], [0.0, 8.24, 12.4], [-2.91, 4.12, 12.4], [0.0, 12.36, 12.4], [2.91, 10.3, 14.46], [-2.91, 6.18, 14.46], [0.0, 12.36, 16.52], [2.91, 8.24, 16.52], [0.0, 8.24, 16.52], [-2.91, 6.18, 18.58], [2.91, 10.3, 18.58], [0.0, 8.24, 20.63], [-2.91, 4.12, 20.63], [0.0, 12.36, 20.63], [2.91, 10.3, 22.69], [-2.91, 6.18, 22.69], [0.0, 12.36, 24.75], [2.91, 8.24, 24.75], [0.0, 8.24, 24.75], [-2.83, 5.81, 26.6], [2.92, 10.14, 26.91], [-0.13, 8.24, 28.41], [-3.04, 4.65, 29.11], [-5.74, 4.07, 29.11], [-3.19, 7.07, 30.32], [-7.47, 5.44, 50.91], [-5.05, 12.99, 50.98], [-5.04, 12.99, 47.46], [-7.47, 5.44, 47.44], [-7.47, 5.43, 43.94], [-5.04, 12.99, 43.94], [-5.04, 12.99, 40.42], [-7.47, 5.43, 40.42], [-7.5, 5.41, 36.93], [-5.08, 12.99, 36.84], [-5.05, 13.04, 33.24], [-7.45, 5.32, 33.48], [-3.59, 2.69, 50.91], [-1.16, 10.25, 50.98], [-1.15, 10.25, 47.46], [-3.58, 2.7, 47.44], [-3.59, 2.69, 43.94], [-1.16, 10.24, 43.94], [-1.16, 10.24, 40.42], [-3.59, 2.69, 40.42], [-3.57, 2.7, 36.82], [-1.14, 10.23, 36.93], [-1.15, 10.19, 33.42], [-3.57, 2.68, 33.17], [-11.36, 8.18, 50.91], [2.72, 7.5, 50.98], [2.73, 7.5, 47.46], [-11.35, 8.19, 47.44], [-11.36, 8.18, 43.94], [2.72, 7.49, 43.94], [2.72, 7.49, 40.42], [-11.36, 8.18, 40.42], [-11.34, 8.19, 36.91], [2.74, 7.49, 37.04], [2.74, 7.48, 33.69], [-11.39, 8.23, 33.41], [-4.56, 9.56, 50.91], [-7.96, 8.87, 50.98], [-7.95, 8.87, 47.46], [-4.56, 9.56, 47.44], [-4.56, 9.55, 43.94], [-7.96, 8.87, 43.94], [-7.96, 8.87, 40.42], [-4.56, 9.55, 40.42], [-4.54, 9.57, 36.86], [-7.94, 8.87, 36.93], [-7.96, 8.79, 33.48], [-4.59, 9.59, 33.29], [-0.68, 6.81, 50.91], [-4.08, 6.13, 50.98], [-4.07, 6.13, 47.46], [-0.67, 6.81, 47.44], [-0.68, 6.81, 43.94], [-4.07, 6.12, 43.94], [-4.07, 6.12, 40.42], [-0.68, 6.81, 40.42], [-0.68, 6.79, 36.97], [-4.09, 6.12, 36.97], [-4.07, 6.11, 33.53], [-0.61, 6.81, 33.55], [-8.44, 12.3, 50.91], [-0.19, 3.38, 50.98], [-0.18, 3.38, 47.46], [-8.44, 12.31, 47.44], [-8.44, 12.3, 43.94], [-0.19, 3.37, 43.94], [-0.19, 3.37, 40.42], [-8.44, 12.3, 40.42], [-8.45, 12.29, 36.82], [-0.18, 3.37, 36.85], [-0.2, 3.42, 33.24], [-8.45, 12.26, 32.92]], "largest_force_eV_per_A": 0.043}, "notes_on_the_results": {"warnings": ["RbGeI₃'s bare levels, and so the dipole, are those of its partly filled plane, and may be far from a real surface's. So may the line-up, where the crystals hardly bond.", "The joined cell has rearranged, moving an atom of I in RbGeI₃ by 1.5 Å, and another search could end elsewhere."]}, "run_times": ["structure search with the learned potential PET-MAD and D3 (162 atoms): 144 s on 16 vCPUs (AMD EPYC).", "r²SCAN+rVV10 potentials and edges of a bulk crystal in our DFT code, 2 runs (2 to 5 atoms): 4 to 12 s each on 16 vCPUs (AMD EPYC, Intel Xeon).", "HSE06 band edges of a bulk crystal in our DFT code, 2 runs (2 to 5 atoms): 7 to 18 s each on 16 vCPUs (AMD EPYC).", "r²SCAN+rVV10 relaxation of a slab in our DFT code, 3 runs (72 to 162 atoms): 82 to 1,099 s each on 16 vCPUs (Intel Xeon).", "r²SCAN+rVV10 single point of a slab in our DFT code, 3 runs (72 to 162 atoms): 40 to 245 s each on 16 vCPUs (AMD EPYC, Intel Xeon)."]}